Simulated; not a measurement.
{"title": "Ordered monolayers of R–COOH (R = ethyl) on bare monoclinic HfO₂(-111)", "method": "Plane-wave PAW DFT in VASP 6.6.1, at 0 K with no vibrations. rev-vdW-DF2 relaxed the structures, and r²SCAN+rVV10, optB88-vdW and BEEF-vdW are single points on those. The three vdW-DFs use VASP's recommended PAW datasets at 500 eV, and r²SCAN+rVV10 harder ones at 600 eV. The single points have real-space projectors, a dipole correction and on a metal a finer mesh of k-points than the relaxations. Smearing is Gaussian, of 0.15 eV on a metal and otherwise 0.03, and energies are extrapolated to none. At each density, rigid molecules with extended chains were packed from random starts, the learned potential PET-MAD-S with D3 relaxed and varied the best of those, and DFT relaxed the lowest few. The free molecule is the lowest of up to four conformers, with its chain extended. A second search on the potential began from the lowest arrangements of the heads and their protons that it had found with ethyl tails.", "known_errors": "This kind of calculation missed our marks against measured monolayers, each of which was compared at its measured density, or else at the one with the lowest energy per molecule. For 33 layers the change of work function was off by 0.5 to 0.6 eV (69 to 87%, by the functional), mostly too negative, which is about as poor as guessing one value. Only 8 of those were measured from a clean face, and there rev-vdW-DF2 was off by 0.4 eV (56%). The tilts of 22 were off by 23° (109%), mostly too large. The thicknesses of 13 were off by 18%, and the densities of 18 by 19%, both mostly too small. The energies are unchecked. A second, harder search of 55 random layers found a packing over 0.1 eV lower for 3 of them, by up to 0.3 eV (16%). It moved their changes of work function, which depend strongly on the packing, by about 0.14 eV (12%) on average, and by up to 1.6 eV. Finer k-points moved 16 layers' energies by at most 0.02 eV (0.3% on average). The layer is a perfect crystal with at most three molecules in its cell, on a flat face. So small a cell can space the heads unevenly, which overstates a layer's crowding. A real layer has disordered chains, domains and pinholes, and may rebuild the face, as thiolates do on Cu, Ag and Au by binding adatoms. The search started from the stated form of the head, with acidic protons free to move, so another form may be lower. No barrier to forming the layer, or to its falling apart, was calculated. The energies leave out the entropy that a gas loses on binding, and any solvent, so they don't by themselves say which density forms. ", "face": {"name": "bare monoclinic HfO₂(-111)", "made": "The slab was cut from the bulk crystal, with 3 trilayers, of which the lowest is held. Its back is bare and relaxed. It keeps the lattice constants of r²SCAN+rVV10, and was relaxed again in each layer's own cell."}, "molecule": {"formula": "C₃H₆O₂", "smiles": "OC(=O)CC", "R": "ethyl"}, "equation": "R–COOH → RCOO* + H*", "notation": "* marks what is on the face, and a negative energy is downhill from the clean face and the gas. The H* is on one of the face's anions. A tilt is from the face's normal, and the thickness runs from the clean face's highest atom to each molecule's highest, both other than H, and is averaged over the cell's molecules. The change of work function is that of the vacuum level over the face, against that under the slab. It leaves out band bending.", "layers": [{"molecules_per_nm²": 4.58, "area_per_molecule_Å²": 21.8, "molecules_in_the_cell": 2, "k_points": "3×3", "energy_of_the_equation_per_molecule_eV": {"rev-vdW-DF2": -2.14, "r²SCAN+rVV10": -2.36, "optB88-vdW": -2.31, "BEEF-vdW": -1.73}, "energy_per_area_in_rev-vdW-DF2_eV_per_nm²": -9.8, "change_of_work_function_eV": {"rev-vdW-DF2": -1.54, "r²SCAN+rVV10": -1.53, "optB88-vdW": -1.53, "BEEF-vdW": -1.41}, "thickness_Å": 3.5, "each_molecule's_bonds_to_the_face_Å": ["O–Hf 2.16, O–Hf 2.19", "O–Hf 2.18"], "packings_relaxed_with_the_potential": 435, "DFT's_other_packings_above_it_eV_per_molecule": [0.02, 0.1]}, {"molecules_per_nm²": 2.29, "area_per_molecule_Å²": 43.7, "molecules_in_the_cell": 1, "k_points": "3×3", "energy_of_the_equation_per_molecule_eV": {"rev-vdW-DF2": -2.66, "r²SCAN+rVV10": -2.96, "optB88-vdW": -2.81, "BEEF-vdW": -2.25}, "energy_per_area_in_rev-vdW-DF2_eV_per_nm²": -6.1, "change_of_work_function_eV": {"rev-vdW-DF2": -1.42, "r²SCAN+rVV10": -1.43, "optB88-vdW": -1.42, "BEEF-vdW": -1.33}, "thickness_Å": 3.5, "each_molecule's_bonds_to_the_face_Å": ["O–Hf 2.16, O–Hf 2.21"], "packings_relaxed_with_the_potential": 164, "DFT's_other_packings_above_it_eV_per_molecule": [0.02, 0.02]}], "between_the_densities": {"molecules_per_nm²_with_the_lowest_energy_per_molecule": {"rev-vdW-DF2": 2.29, "r²SCAN+rVV10": 2.29, "optB88-vdW": 2.29, "BEEF-vdW": 2.29}, "one_density_is_within_0.05_eV_of_the_lowest_in_every_method": true, "energy_of_each_added_molecule_eV": {"from 2.29 to 4.58 per nm²": {"rev-vdW-DF2": -1.6, "r²SCAN+rVV10": -1.8, "optB88-vdW": -1.8, "BEEF-vdW": -1.2}}, "note": "An added molecule's energy is a small difference between two layers, which magnifies their errors several times."}, "structure_of_one_layer": {"molecules_per_nm²": 4.58, "cell_Å": [[6.265, 3.678, 0.0], [-5.605, 3.678, 0.0], [0.0, 0.0, 30.0]], "atoms_Å": ["O -3.95 3.17 1.00 held", "O 4.99 4.09 1.45 held", "O -1.22 4.18 1.55 held", "Hf -2.43 2.31 1.90 held", "O 2.56 4.31 1.95 held", "Hf 3.79 2.56 2.16 held", "Hf 0.65 3.77 2.45 held", "O 1.77 1.99 2.14 held", "Hf -5.03 3.99 2.42 held", "O 0.22 5.78 2.94 held", "O -0.57 2.21 3.15 held", "O -3.36 3.06 3.49 held", "O 3.73 2.90 4.13", "O 1.03 3.85 4.50", "O 0.23 0.26 4.74", "Hf -0.12 5.71 5.06", "O -1.39 4.10 5.22", "Hf -0.28 2.26 5.29", "Hf -3.33 3.49 5.48", "O -2.22 1.68 5.56", "Hf 2.78 3.78 5.75", "O 1.78 1.82 6.01", "O 1.64 5.60 6.28", "O 4.47 2.87 6.63", "O -0.25 2.66 7.33", "O -2.99 3.61 7.66", "O 2.41 3.65 7.86", "Hf 1.45 1.71 8.12", "O -5.41 3.80 8.32", "Hf 1.96 5.66 8.44", "Hf 4.50 3.28 8.66", "O -0.00 5.06 8.66", "Hf -1.26 3.46 8.95", "O -2.30 1.58 9.08", "O -2.45 5.36 9.44", "O 0.49 2.52 9.78", "O -0.40 6.85 10.73", "C 0.66 6.35 11.22", "O 1.70 6.03 10.55", "C 0.70 6.13 12.72", "C 1.43 4.83 13.09", "H -0.33 6.16 13.09", "H 1.22 7.01 13.15", "H 1.46 4.70 14.18", "H 0.91 3.96 12.66", "H 2.45 4.83 12.71", "O 2.69 1.32 11.87", "C 3.45 0.32 12.05", "O 4.14 -0.23 11.12", "C 3.60 -0.25 13.45", "C 4.35 -1.58 13.53", "H 2.59 -0.33 13.88", "H 4.10 0.53 14.06", "H 4.28 -2.00 14.54", "H 3.93 -2.31 12.81", "H 5.41 -1.46 13.29", "H -2.67 5.34 10.48", "H 0.47 2.25 10.71"]}, "run_times": ["rev-vdW-DF2 relaxation of a molecule in VASP, with the learned potential PET-MAD-S choosing the steps, 2 runs (11 atoms): 170 to 171 s each on 32 vCPUs (AMD EPYC, Intel Xeon).", "single points of a molecule in VASP, in rev-vdW-DF2, optB88-vdW, BEEF-vdW (11 atoms): 216 s on 32 vCPUs (AMD EPYC).", "single points of a molecule in VASP, in r²SCAN+rVV10 (11 atoms): 245 s on 32 vCPUs (AMD EPYC).", "search over packings with the learned potential PET-MAD-S and D3, 5 runs (58 atoms): 425 to 832 s each on 32 vCPUs (AMD EPYC).", "rev-vdW-DF2 relaxation in VASP, with the learned potential PET-MAD-S choosing the steps, 3 runs (58 atoms): 247 to 788 s each on 32 vCPUs (AMD EPYC).", "rev-vdW-DF2 relaxation in VASP, with the learned potential PET-MAD-S choosing the steps, 6 runs (36 to 47 atoms): 602 to 1,338 s each on 16 vCPUs (AMD EPYC, Intel Xeon).", "single points in VASP, in rev-vdW-DF2, optB88-vdW, BEEF-vdW (58 atoms): 471 s on 32 vCPUs (AMD EPYC).", "single points in VASP, in r²SCAN+rVV10, 3 runs (36 to 58 atoms): 495 to 597 s each on 32 vCPUs (AMD EPYC).", "single points in VASP, in rev-vdW-DF2, with spin (58 atoms): 265 s on 32 vCPUs (AMD EPYC).", "single points in VASP, in rev-vdW-DF2, optB88-vdW, BEEF-vdW, 2 runs (36 to 47 atoms): 455 to 580 s each on 16 vCPUs (AMD EPYC).", "search over packings with the learned potential PET-MAD-S and D3, 5 runs (47 atoms): 266 to 379 s each on 16 vCPUs (AMD EPYC).", "single points in VASP, in rev-vdW-DF2, with spin (47 atoms): 541 s on 16 vCPUs (AMD EPYC)."]}